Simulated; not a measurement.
{"material": "P6₃/mmc Tm(10-10) on P6₃/mmc WSe₂(0001)", "family": "metals on semiconductors and insulators", "design": {"substrate": "WSe2", "film": "Tm", "fit": 1}, "method": "One abrupt interface between two stoichiometric slabs in vacuum, at 0 K, with the film strained to the substrate. Indices are on the axes of each space group's standard setting. Each crystal was relaxed beforehand in r²SCAN+rVV10 in VASP. The learned potential PET-MAD ranked its faces and endings, and with D3 chose the arrangement, and but for magnetic metals and some other magnets set the film's thinning and inner displacements and each slab's far face, which DFT holds as they are. r²SCAN+rVV10 in our DFT code (PAW, 480 eV, dipole correction) relaxed up to 6 Å on each side of the interface, and the same atoms of each slab alone, for up to three pairs of endings. The values are those of the pair with the highest work of separation less the cost of its two cuts, which is the potential's less what the bare slabs gain in DFT. Band edges are those of the unstrained bulk crystals in HSE06, plus any spin–orbit shift from r²SCAN in VASP, lined up by the atoms' potentials in each slab's middle, and followed to the interface along any field there.", "check_against_measurements": {"summary": "The barriers were compared with published measurements on 249 pairs, whatever face was measured and with a pair's two barriers related by its measured gap, and were 0.45 eV off for electrons and 0.53 for holes (root mean square), with the largest misses on wide gaps. Their differences between two substrates under one metal beat predicting none, though for electrons only narrowly without the gaps of over 5 eV, but those between two metals on one substrate didn't: they were 0.44 eV off against 0.38, though 70% of those measured at 0.2 eV or more had the right sign. The works were compared with those of 62 pairs, mostly from liquid drops on ceramics or glass and then raised by 28% (the median by which the solid metals' calculated surface energies exceed their liquids' measured surface tensions), and were 0.76 J/m² too high on average, most of all on nitrides, SiC and diamond, and their differences were worse than predicting none (1.04 against 0.54 J/m²). The dipole is unchecked. Where two metals' barriers were calculated to differ by 0.65 eV or more, the measured difference was typically a third of that, so a ranking of metals is the calculation's, and may not hold in real contacts. The 25 electron barriers that were calculated at 0.6 eV or less, with 1.5 eV or more for holes, were 0.5 eV too low on average. About a fifth of the library was added after this comparison: most of its magnets, ordered alloys and semimetals, every crystal of over 24 atoms, and those with Pr, Nd or a noble gas. Eleven electron barriers with those metals, seven of them Cr's, were then 0.77 eV off, or 0.43 without Cr on BN, which was 2.2 eV too low. Three more were stopped unfinished.", "properties": {"electron barrier": {"bar": "missed, with an error in a change of substrate of 0.63 eV, against a bar of 0.40 and 1.31 for predicting no change", "least_change_taken_as_resolved": "0.65 eV"}, "hole barrier": {"bar": "missed, with an error in a change of substrate of 0.80 eV, against a bar of 0.40 and 1.71 for predicting no change", "least_change_taken_as_resolved": "0.8 eV"}}, "failed": {"a barrier's change between two metals on one substrate": "an error of 0.44 eV, against a bar of 0.40 and 0.38 for predicting no change", "work of separation": "an error in a change of 1.04 J/m², against a bar of 0.45 and 0.54 for predicting no change"}}, "known_limit": "Against measurements of liquid metals on crystals with a gap, this method's works of separation did worse than predicting no change. They are those of ideal, clean faces, and can be many times the measured ones, above all on diamond, SiC and nitrides. Where our DFT code holds a lanthanide's 4f shell in the core, it uses pslibrary's PAW files with an added f projector. That projector was set by agreement with VASP, so a repeat in VASP isn't wholly independent.", "warnings": ["The 4f electrons of Tm are held in the core, as for a trivalent atom, by pslibrary's PAW files with an added f projector that was set by agreement with VASP.", "Nothing tests how far the two crystals would react in time, or whether this interface could be grown. Other faces, endings or oxygen contents can give very different values."], "caution": "Some of these results are doubtful; see the notes after them.", "substrate": {"formula": "WSe2", "space_group": "P6_3/mmc", "lattice_lengths_A": [3.299, 3.299, 13.083], "face": "(0001)", "cells_in_the_ending": 1, "outer_planes_before_relaxing": "Se, W at 1.7 Å", "on_the_relaxed_bare_face": "each element's outermost atom lies at a depth of 0.0 Å for Se and 1.7 Å for W", "hse06_gap_eV": 1.42, "r2scan_rvv10_gap_without_spin_orbit_coupling_eV": 1.12, "spin_orbit_coupling_included": true, "bare_ionisation_energy_eV": 5.12, "bare_electron_affinity_eV": 3.7}, "film": {"formula": "Tm", "space_group": "P6_3/mmc", "lattice_lengths_A": [3.548, 3.548, 5.491], "face": "(10-10)", "cells_in_the_ending": 1, "outer_planes_before_relaxing": "Tm, Tm at 1.0 Å", "note": "The lattice lengths are the unstrained crystal's, and the bare levels the strained film's.", "bare_work_function_eV": 3.58}, "fit": "5 cells of Tm(10-10) on 10 of WSe₂(0001), with [2-42-3] along [5-4-10], in 94.3 Å² and 160 atoms; the film is strained by −0.5% and −2.8% in the plane and +1.1% along its normal", "values": {"electron_barrier_eV": 0.63, "hole_barrier_eV": 0.79, "work_of_separation_J_per_m2": 1.23, "shortest_distance_across_A": 2.69, "interface_dipole_eV": -0.75}, "standard_errors": {}, "definitions": {"electron_barrier_eV": "The substrate's conduction edge less the Fermi level.", "hole_barrier_eV": "The Fermi level less the substrate's valence edge.", "work_of_separation_J_per_m2": "The energy to part the interface into two relaxed slabs, with the film still strained.", "shortest_distance_across_A": "The shortest distance between an atom of the substrate and one of the film.", "interface_dipole_eV": "How far joining raises the film's levels against the substrate's, from where a common vacuum level puts them."}, "search": ["the learned potential PET-MAD, with D3's dispersion, relaxed 32 placings, and has a work of separation of 1.29 J/m² for this one", "WSe₂ ends, before relaxing and in one cell of its face, in Se, W at 1.7 Å", "Tm ends, before relaxing and in one cell of its face, in Tm, Tm at 1.0 Å", "the potential has no spin, and was given Y in place of Tm"], "other_endings": [], "bonding": "shortest distance across 2.69 Å (Tm–Se, the film's atom first); contacts within 1.17 times their covalent radii and 0.7 Å of both atoms' shortest: Tm–Se 20.2 per nm² at 2.69–3.60 Å", "structure": {"cell_A": [[-1.65, 8.572, 0.0], [-9.898, -5.715, 0.0], [0.0, 0.0, 50.4]], "symbols": "Se W Se Se W Se Se W Se Se W Se Se W Se Se W Se Se W Se Se W Se Se W Se Se W Se Se W Se Se W Se Se W Se Se W Se Se W Se Se W Se Se W Se Se W Se Se W Se Se W Se Se W Se Se W Se Se W Se Se W Se Se W Se Se W Se Se W Se Se W Se Se W Se Se W Se Se W Se Se W Se Se W Se Se W Se Se W Se Se W Se Se W Se Se W Se Se W Se Se W Se Tm Tm Tm Tm Tm Tm Tm Tm Tm Tm Tm Tm Tm Tm Tm Tm Tm Tm Tm Tm Tm Tm Tm Tm Tm Tm Tm Tm Tm Tm Tm Tm Tm Tm Tm Tm Tm Tm Tm Tm", "substrate_atoms": 120, "positions_from_the_learned_potential_A": [[-6.59, -1.91, 7.1], [-8.24, -0.96, 8.76], [-6.59, -1.91, 10.42], [-8.25, -0.95, 13.74], [-6.6, -1.9, 15.41], [-8.25, -0.95, 17.07], [-6.6, -1.9, 20.28], [-8.25, -0.95, 21.95], [-6.6, -1.9, 23.61], [-8.23, -0.93, 26.87], [-6.61, -1.85, 28.58], [-8.28, -0.94, 30.26], [-8.24, 0.95, 7.1], [-9.89, 1.9, 8.76], [-8.24, 0.95, 10.42], [-9.9, 1.9, 13.74], [-8.25, 0.95, 15.41], [-9.9, 1.9, 17.07], [-8.25, 0.95, 20.28], [-9.9, 1.9, 21.95], [-8.25, 0.95, 23.61], [-9.88, 1.91, 26.81], [-8.35, 0.94, 28.58], [-9.93, 1.92, 30.29], [-4.94, 6.66, 7.1], [-4.95, -0.96, 8.76], [-4.95, 6.66, 10.42], [-4.95, -0.95, 13.74], [-3.3, -1.9, 15.41], [-4.95, -0.95, 17.07], [-3.3, -1.9, 20.28], [-4.95, -0.95, 21.95], [-3.3, -1.9, 23.61], [-4.93, -0.94, 26.94], [-4.96, 6.64, 28.61], [-4.95, -1.0, 30.32], [-4.94, 0.95, 7.1], [-6.59, 1.9, 8.76], [-4.95, 0.95, 10.42], [-6.6, 1.9, 13.74], [-4.95, 0.95, 15.41], [-6.6, 1.9, 17.07], [-4.95, 0.95, 20.28], [-6.6, 1.9, 21.95], [-4.95, 0.95, 23.61], [-6.59, 1.91, 27.01], [-4.88, 0.94, 28.64], [-6.66, 1.87, 30.24], [-6.59, 3.8, 7.1], [-8.24, 4.76, 8.76], [-6.59, 3.8, 10.42], [-8.25, 4.76, 13.74], [-6.6, 3.81, 15.41], [-8.25, 4.76, 17.07], [-6.6, 3.81, 20.28], [-8.25, 4.76, 21.95], [-6.6, 3.81, 23.61], [-6.59, -3.8, 26.94], [-6.59, 3.86, 28.64], [-6.71, -3.77, 30.21], [-1.64, 0.95, 7.1], [-3.3, 1.9, 8.76], [-1.65, 0.95, 10.42], [-3.3, 1.9, 13.74], [-1.65, 0.95, 15.41], [-3.3, 1.9, 17.07], [-1.65, 0.95, 20.28], [-3.3, 1.9, 21.95], [-1.65, 0.95, 23.61], [-3.34, 1.9, 26.88], [-1.67, 1.0, 28.53], [-3.23, 1.93, 30.31], [-3.29, 3.8, 7.1], [-4.95, 4.76, 8.76], [-3.3, 3.8, 10.42], [-4.95, 4.76, 13.74], [-3.3, 3.81, 15.41], [-4.95, 4.76, 17.07], [-3.3, 3.81, 20.28], [-4.95, 4.76, 21.95], [-3.3, 3.81, 23.61], [-4.99, 4.76, 26.92], [-3.37, 3.78, 28.58], [-4.92, 4.73, 30.39], [-9.89, 3.8, 7.1], [-9.89, -3.82, 8.76], [-9.89, 3.8, 10.42], [-9.9, -3.81, 13.74], [-8.25, -4.76, 15.41], [-9.9, -3.81, 17.07], [-8.25, -4.76, 20.28], [-9.9, -3.81, 21.95], [-8.25, -4.76, 23.61], [-9.9, -3.81, 26.84], [-9.95, 3.76, 28.54], [-9.91, -3.79, 30.21], [-9.89, -1.91, 7.1], [-1.65, 4.76, 8.76], [-9.89, -1.91, 10.42], [-1.65, 4.76, 13.74], [-9.9, -1.9, 15.41], [-1.65, 4.76, 17.07], [-9.9, -1.9, 20.28], [-1.65, 4.76, 21.95], [-9.9, -1.9, 23.61], [-1.69, 4.75, 26.88], [-9.88, -1.9, 28.52], [-1.66, 4.78, 30.1], [-1.64, 6.66, 7.1], [-3.3, 7.61, 8.76], [-1.65, 6.66, 10.42], [-3.3, 7.62, 13.74], [-1.65, 6.67, 15.41], [-3.3, 7.62, 17.07], [-1.65, 6.67, 20.28], [-3.3, 7.62, 21.95], [-1.65, 6.67, 23.61], [-1.68, -0.95, 26.9], [-1.59, 6.71, 28.5], [-1.57, -0.91, 30.13], [-6.7, -0.98, 43.3], [-6.21, 2.16, 42.1], [-5.39, -2.12, 40.13], [-4.89, 1.02, 38.99], [-6.74, -0.99, 36.91], [-6.22, 2.14, 35.72], [-5.46, -2.08, 34.08], [-4.94, 0.91, 32.42], [-0.43, 0.73, 43.3], [-9.84, -1.84, 42.1], [-10.67, 2.45, 40.13], [-8.52, -2.98, 38.99], [-0.42, 0.73, 36.82], [-9.82, -1.9, 35.65], [-10.63, 2.47, 33.44], [-8.36, -2.85, 32.55], [-5.71, 5.31, 43.3], [-3.57, -0.12, 42.1], [-4.4, 4.16, 40.13], [-2.25, -1.27, 38.99], [-5.71, 5.29, 36.9], [-3.55, -0.05, 35.67], [-4.28, 3.98, 33.95], [-4.34, 6.85, 32.48], [-9.34, 1.31, 43.3], [-7.2, -4.12, 42.1], [-8.03, 0.16, 40.13], [-7.53, 3.3, 38.99], [-9.38, 1.27, 36.84], [-8.87, 4.35, 35.66], [-8.06, 0.3, 33.72], [-7.14, 3.63, 32.46], [-3.07, 3.02, 43.3], [-2.58, 6.16, 42.1], [-1.76, 1.88, 40.13], [-1.26, 5.02, 38.99], [-3.03, 3.03, 36.88], [-2.61, 6.24, 35.68], [-1.7, 1.69, 33.42], [-1.3, 4.99, 32.85]], "relaxed_positions_A": [[-6.59, -1.91, 7.1], [-8.24, -0.96, 8.76], [-6.59, -1.91, 10.42], [-8.25, -0.95, 13.74], [-6.6, -1.9, 15.41], [-8.25, -0.95, 17.07], [-6.6, -1.9, 20.28], [-8.25, -0.95, 21.95], [-6.6, -1.9, 23.61], [-8.11, -0.99, 26.83], [-6.55, -1.92, 28.6], [-8.25, -0.94, 30.25], [-8.24, 0.95, 7.1], [-9.89, 1.9, 8.76], [-8.24, 0.95, 10.42], [-9.9, 1.9, 13.74], [-8.25, 0.95, 15.41], [-9.9, 1.9, 17.07], [-8.25, 0.95, 20.28], [-9.9, 1.9, 21.95], [-8.25, 0.95, 23.61], [-9.8, 1.87, 26.66], [-8.43, 0.84, 28.48], [-9.75, 1.79, 31.89], [-4.94, 6.66, 7.1], [-4.95, -0.96, 8.76], [-4.95, 6.66, 10.42], [-4.95, -0.95, 13.74], [-3.3, -1.9, 15.41], [-4.95, -0.95, 17.07], [-3.3, -1.9, 20.28], [-4.95, -0.95, 21.95], [-3.3, -1.9, 23.61], [-4.84, -0.96, 27.02], [-4.86, 6.61, 28.68], [-4.94, -1.04, 30.42], [-4.94, 0.95, 7.1], [-6.59, 1.9, 8.76], [-4.95, 0.95, 10.42], [-6.6, 1.9, 13.74], [-4.95, 0.95, 15.41], [-6.6, 1.9, 17.07], [-4.95, 0.95, 20.28], [-6.6, 1.9, 21.95], [-4.95, 0.95, 23.61], [-6.53, 1.86, 27.02], [-4.85, 0.91, 28.71], [-6.75, 1.87, 30.2], [-6.59, 3.8, 7.1], [-8.24, 4.76, 8.76], [-6.59, 3.8, 10.42], [-8.25, 4.76, 13.74], [-6.6, 3.81, 15.41], [-8.25, 4.76, 17.07], [-6.6, 3.81, 20.28], [-8.25, 4.76, 21.95], [-6.6, 3.81, 23.61], [-6.48, -3.82, 26.89], [-6.48, 3.86, 28.61], [-6.66, -3.91, 30.16], [-1.64, 0.95, 7.1], [-3.3, 1.9, 8.76], [-1.65, 0.95, 10.42], [-3.3, 1.9, 13.74], [-1.65, 0.95, 15.41], [-3.3, 1.9, 17.07], [-1.65, 0.95, 20.28], [-3.3, 1.9, 21.95], [-1.65, 0.95, 23.61], [-3.3, 1.84, 26.94], [-1.58, 0.95, 28.53], [-3.14, 1.87, 30.41], [-3.29, 3.8, 7.1], [-4.95, 4.76, 8.76], [-3.3, 3.8, 10.42], [-4.95, 4.76, 13.74], [-3.3, 3.81, 15.41], [-4.95, 4.76, 17.07], [-3.3, 3.81, 20.28], [-4.95, 4.76, 21.95], [-3.3, 3.81, 23.61], [-4.86, 4.77, 26.95], [-3.28, 3.74, 28.6], [-4.84, 4.69, 30.43], [-9.89, 3.8, 7.1], [-9.89, -3.82, 8.76], [-9.89, 3.8, 10.42], [-9.9, -3.81, 13.74], [-8.25, -4.76, 15.41], [-9.9, -3.81, 17.07], [-8.25, -4.76, 20.28], [-9.9, -3.81, 21.95], [-8.25, -4.76, 23.61], [-9.86, -3.87, 26.8], [-9.86, 3.68, 28.37], [-9.75, -3.95, 30.13], [-9.89, -1.91, 7.1], [-1.65, 4.76, 8.76], [-9.89, -1.91, 10.42], [-1.65, 4.76, 13.74], [-9.9, -1.9, 15.41], [-1.65, 4.76, 17.07], [-9.9, -1.9, 20.28], [-1.65, 4.76, 21.95], [-9.9, -1.9, 23.61], [-1.62, 4.66, 26.87], [-9.77, -1.98, 28.47], [-1.51, 4.67, 30.15], [-1.64, 6.66, 7.1], [-3.3, 7.61, 8.76], [-1.65, 6.66, 10.42], [-3.3, 7.62, 13.74], [-1.65, 6.67, 15.41], [-3.3, 7.62, 17.07], [-1.65, 6.67, 20.28], [-3.3, 7.62, 21.95], [-1.65, 6.67, 23.61], [-1.55, -1.05, 26.96], [-1.3, 6.56, 28.47], [-1.31, -1.02, 30.13], [-6.91, -0.86, 43.02], [-6.42, 2.28, 41.82], [-5.59, -2.0, 39.85], [-5.1, 1.14, 38.71], [-6.93, -0.84, 36.74], [-6.39, 2.27, 35.6], [-5.67, -1.95, 33.83], [-5.17, 1.06, 32.42], [-0.64, 0.86, 43.02], [-10.05, -1.72, 41.82], [-10.87, 2.57, 39.85], [-8.73, -2.86, 38.71], [-0.68, 0.88, 36.81], [-10.07, -1.81, 35.51], [-11.11, 2.88, 33.94], [-8.65, -2.68, 32.52], [-5.92, 5.43, 43.02], [-3.78, -0.0, 41.82], [-4.6, 4.28, 39.85], [-2.46, -1.15, 38.71], [-5.92, 5.45, 36.68], [-3.75, 0.05, 35.49], [-4.61, 4.25, 33.7], [-4.41, 7.19, 32.44], [-9.55, 1.43, 43.02], [-7.41, -4.0, 41.82], [-8.23, 0.28, 39.85], [-7.74, 3.43, 38.71], [-9.62, 1.42, 36.68], [-9.01, 4.6, 35.67], [-8.24, 0.36, 33.79], [-7.68, 3.46, 32.63], [-3.28, 3.14, 43.02], [-2.79, 6.29, 41.82], [-1.96, 2.0, 39.85], [-1.47, 5.14, 38.71], [-3.27, 3.14, 36.63], [-2.87, 6.3, 35.64], [-2.12, 2.04, 33.39], [-1.45, 5.41, 32.8]], "largest_force_eV_per_A": 0.055}, "notes_on_the_results": {"warnings": ["The joined cell has rearranged, moving an atom of Se in WSe₂ by 1.7 Å, and another search could end elsewhere.", "The crystals have begun to react or mix, and the values include that. These atoms have lost at least half of their shortest bonds to their own crystal, and are bonded to the other: 1 Se of WSe₂ (from W to Tm)."]}, "run_times": ["structure search with the learned potential PET-MAD and D3 (160 atoms): 236 s on 16 vCPUs (AMD EPYC).", "r²SCAN+rVV10 potentials and edges of a bulk crystal in our DFT code (6 atoms): 6 s on 16 vCPUs (AMD EPYC).", "HSE06 band edges of a bulk crystal in our DFT code (6 atoms): 15 s on 16 vCPUs (AMD EPYC).", "r²SCAN+rVV10 relaxation of a slab in our DFT code, 3 runs (40 to 160 atoms): 115 to 1,996 s each on 16 vCPUs (AMD EPYC, Intel Xeon).", "r²SCAN+rVV10 single point of a slab in our DFT code (160 atoms): 514 s on 60 vCPUs (AMD EPYC).", "r²SCAN+rVV10 single point of a slab in our DFT code, 2 runs (40 to 120 atoms): 72 to 306 s each on 16 vCPUs (AMD EPYC)."]}